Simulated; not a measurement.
{"series": "the In 3d line of In that is bonded to two As, one H and one O at an interface, from that of the InAs there, by the stack", "what_changes": "the stack, and the atom's own place and strain", "about": "These values are gathered from the members' own records, and the series may have further members that aren't given here. A pair of members is compared in the methods that have both. The methods disagree on it if two put it in opposite orders, each by more than any stated margin, and it's otherwise too close to tell if one is within that margin. Signs are counted likewise. A percentage is null where the mean size is within the margin. Agreement between methods doesn't show that they're right.", "quantities": [{"quantity": "its shift, in eV", "methods_and_checks": ["XPS binding energies by ΔSCF in VASP 6.6.1, with plane waves to 420 eV and PAW potentials, in the screened hybrid HSE06, the meta-GGA r²SCAN and the GGA PBEsol, each self-consistent. A binding energy is the total energy with one core electron taken from one atom, less the ground state's, with the atoms held. The valence electrons relax about the hole. The hole is spherical and has no spin, and the other core electrons are frozen, so there are no multiplets, spin–orbit splittings, satellites or widths. The structures were relaxed beforehand in our DFT code's HSE06. The runs have the one k-point (¼, ¼, ¼). The electron leaves the cell, and the hole's periodic images are removed by this study's own solution of Komsa and Pasquarello's model, with the layers' calculated optical permittivities. That leaves a lone hole at its nearest interface, with the thick layer on each side going on for ever, and with any layer of under 8.5 Å between them as it is. No layer has free carriers. Each binding energy is calculated as a difference from the same line in a gas. A shift uses no measured value. The valence edge of InAs is its bulk's, at the layer's middle in the clean stack, in each functional's own bands, and a crystal's includes spin–orbit coupling. Its distance from this cell's last filled level is our DFT code's, with r²SCAN's for PBEsol. A measurement from the Fermi level is higher by that level's height over the edge. Against measurements, this study's HSE06 values (r²SCAN's at metals) were off on average by 0.32 eV (28.4%) in 55 shifts of atoms at interfaces or defects (with the right sign in 50 of the 51 of 0.3 eV or more), 0.33 eV (12.1%) in 16 shifts between layers (with the right sign in 16 of the 16 of 0.3 eV or more) and 0.42 eV (42% of a typical shift of 1 eV) in 38 lines counted from another element's or from a metal's Fermi level. Our marks are 25% with nine right signs in ten for each of the first two groups, and 0.5 eV for the third. By those, the first misses. Without GeO₂'s values, whose miss led us to change Ge's PAW file, the first group was 0.29 eV (26.6%) off, and the first misses. 49 more measured values have no calculated one. A measured peak's assignment to a bonding is itself often inferred, and some were measured on another shell, as Ga's and Ge's 3d. Of the shifts in the first two groups, In's 2 were 0.20 eV (41%) off, too small. As a test of the frozen core, HSE06's shifts between gas molecules were set against all-electron ΔSCF in PySCF: In 3d was, in one shift, within 0.01 eV (1%). Each value is one atom's, in one small model, and atoms of one bonding differ by a few tenths of an eV in a glass. The core is frozen but for the hole."], "members": [{"member": "In4 in a stack of HfO₂ on In-terminated InAs(001), 1.0 Å into the InAs from interface 2", "HSE06": -0.07, "r²SCAN": -0.06, "PBEsol": -0.09}, {"member": "In8 in a stack of Al₂O₃ on In-terminated InAs(001), 0.8 Å into the InAs from interface 2", "HSE06": -0.34, "r²SCAN": -0.33, "PBEsol": -0.32}], "agreement": {"margin": 0.1, "all methods": {"on_each_member's_sign": {"agree": 1, "disagree": 0, "too_close_to_tell": 1}, "on_each_pair's_order": {"agree": 1, "disagree": 0}}, "r²SCAN against HSE06": {"on_each_member's_sign": {"agree": 1, "disagree": 0, "too_close_to_tell": 1}, "on_each_pair's_order": {"agree": 1, "disagree": 0}, "mean_difference": 0.01, "mean_absolute_difference_as_percent_of_the_mean_size": 4.9, "mean_absolute_difference_in_changes_between_members_as_percent_of_their_mean_size": 0.0}, "PBEsol against HSE06": {"on_each_member's_sign": {"agree": 1, "disagree": 0, "too_close_to_tell": 1}, "on_each_pair's_order": {"agree": 1, "disagree": 0}, "mean_difference": 0.0, "mean_absolute_difference_as_percent_of_the_mean_size": 9.8, "mean_absolute_difference_in_changes_between_members_as_percent_of_their_mean_size": 14.8}}}]}